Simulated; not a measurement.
{"formula": "La2CS", "space_group": "R-3m", "property": "plasma frequency and Fermi velocity", "method": {"name": "r²SCAN", "program": "The DFT code and BoltzTraP2 26.3.1", "known_error": "In our tests on 28 metals, its plasma frequencies missed the measured ones by 13% in the median and were mostly too high, most of all in the magnets Fe and FeSn, at 1.7 and 2.6 times the measured."}, "notes": ["BoltzTraP2 interpolated the bands from 1513 irreducible k-points. The sums over the Fermi surface are at 300 K, without spin–orbit coupling. The plasma frequency is Drude's, unscreened. All electrons are taken to have one mean free path λ, which isn't calculated. Correlations that make electrons heavier are left out."], "caution": "Some of these results are doubtful; see the notes after them.", "structure": {"cell": {"a": 4, "c": 20.478}, "sites": [["La", "6c", 0, 0, 0.2615], ["C", "3a", 0, 0, 0], ["S", "3b", 0, 0, 0.5]], "relaxed_in": "r²SCAN", "starting_structure": "a guess, made by putting other elements into a known structure and scaling its cell"}, "values": {"plasma_frequency_eV": 0.56, "rms_fermi_velocity_1e5_m_per_s": 2.23, "resistivity_times_mean_free_path_1e-16_ohm_m2": 389, "lowest_plasma_frequency_eV": 0.54, "highest_plasma_frequency_eV": 0.57, "resistivity_times_mean_free_path_along_best_axis_1e-16_ohm_m2": 376, "resistivity_times_mean_free_path_along_worst_axis_1e-16_ohm_m2": 417}, "ground_state": {"method": "r²SCAN", "program": "dft", "energy_above_hull_meV_per_atom": 70, "magnetic_order": "none"}, "notes_on_the_results": {"notes": ["The plasma frequency is 0.57 eV in the ab plane and 0.54 along c, with a root mean square of 0.56. On their own k-mesh, these sums have 0.058 states per eV and atom at the Fermi level.", "The resistivity times λ is 376 × 10⁻¹⁶ Ω m² in the ab plane and 417 along c, with a harmonic mean of 389.", "In this method it has few carriers, whose number rests on a slight overlap of the bands, so these figures are only rough.", "The remaining notes are on the crystal's structure and ground state.", "The ground state's bands, in r²SCAN, touch or overlap only slightly, and that functional can close a real gap."]}, "run_times": {"this_property": ["r²SCAN single point with band energies, 5 runs (4 atoms, 500 k-points): from 9 s (bands at 98 k-points) to 12 s (bands at 320 k-points) on 4 vCPUs (AMD EPYC), summing to 55 s.", "r²SCAN single point with band energies, 2 runs (4 atoms, 500 k-points): 8 s (bands at 663 k-points) and 11 s (bands at 1,513 k-points) on 16 vCPUs (AMD EPYC).", "BoltzTraP2, band interpolation and Boltzmann transport, 4 runs (4 atoms, 3 bands): from 3 s (98 irreducible k-points) to 13 s (1,513 irreducible k-points) on 4 vCPUs (Intel Xeon), summing to 23 s.", "Together these used 10 vCPU-minutes."]}}